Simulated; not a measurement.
{"formula": "Ti5Ru6Sb", "space_group": "Immm", "property": "Bader charges", "method": {"name": "r²SCAN, with Bader's analysis of the density", "program": "our DFT code", "known_error": "In our tests on over 100 crystals, our DFT code's and VASP's mean charges of an element differed by 0.01 e in the median, and by about 0.3 e at most, in perchlorates, where our DFT code's match a calculation with all the electrons."}, "notes": ["Sites are numbered by element in the order of the structure's list, and are given only where an element's atoms differ by 0.05 e or more.", "A Bader charge is not an oxidation state: in a salt it's usually smaller, and in an alloy it also counts how the atoms share the space.", "Our own script averages the atoms' charges, and gives any maximum of the density on a bond between two like atoms of a non-metal or metalloid to those atoms.", "Electrons between the atoms, as in an electride, count as an atom's unless the density has a maximum there.", "The values leave out spin–orbit coupling."], "values": {"mean_charges_e": {"Ti": 1.45, "Ru": -1.24, "Sb": 0.14}, "charges_of_unlike_sites_e": {"Ru1": -1.16, "Ru2": -1.27}, "mean_basin_volumes_Å3": {"Ti": 9.2, "Ru": 18.9, "Sb": 16.9}}, "structure": {"cell": {"a": 4.36, "b": 6.169, "c": 13.112}, "sites": [["Ti", "2a", 0, 0, 0], ["Ti", "4i", 0, 0, 0.3325], ["Ti", "4j", 0.5, 0, 0.1678], ["Ru", "4h", 0, 0.2561, 0.5], ["Ru", "8l", 0, 0.2472, 0.1685], ["Sb", "2d", 0.5, 0, 0.5]], "relaxed_in": "r²SCAN", "starting_structure": "a guess, made by putting other elements into another crystal's structure, and relaxing or resizing it with learned potentials"}, "ground_state": {"method": "r²SCAN", "program": "our DFT code", "energy_above_hull_meV_per_atom": 6, "magnetic_order": "none"}, "run_times": {"this_property": ["Our DFT code, r²SCAN single point with Bader charges (12 atoms, 480 k-points): 37 s on 4 vCPUs (AMD EPYC)."]}}